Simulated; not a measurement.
{"formula": "Rb2ZnTiS4", "space_group": "Fddd", "property": "effective masses", "method": {"name": "r²SCAN+rVV10 without spin–orbit coupling or phonons, as the bare bands' conductivity masses, averaged over each edge's carriers at 300 K", "program": "The DFT code and BoltzTraP2 26.3.1", "known_error": "In our tests against HSE06 with spin–orbit coupling, r²SCAN's mean masses were 8% off for the electrons of 12 semiconductors and 13% off for the holes of nine, which were mostly too light."}, "notes": ["A carrier's mass is the harmonic mean over directions.", "The distance to the next band is the least at one k-point, among the states within 0.1 eV of the edge.", "The remaining notes are on the crystal's structure and ground state.", "The gap in r²SCAN+rVV10 is typically 20 to 30% too narrow, by our tests."], "structure": {"origin_choice": 2, "cell": {"a": 5.668, "b": 13.314, "c": 23.491}, "sites": [["Rb", "16g", 0.125, 0.125, 0.4466], ["Zn", "8a", 0.125, 0.125, 0.125], ["Ti", "8b", 0.125, 0.125, 0.625], ["S", "32h", 0.1142, 0.2777, 0.9287]], "relaxed_in": "r²SCAN+rVV10", "starting_structure": "a guess, made by putting other elements into another crystal's structure, and relaxing or resizing it with learned potentials"}, "values": {"electron_mass_mₑ": 2.4, "electron_masses_by_direction_mₑ": {"along a": 1.3, "along c": 3.3, "along b": 5.6}, "electron_density_of_states_mass_mₑ": 2.5, "effective_density_of_conduction_states_at_300_K_per_cm3": 9.7e+19, "conduction_bottom_at": "Γ", "distance_to_the_next_conduction_band_eV": 0.0, "hole_mass_mₑ": 2.0, "hole_masses_by_direction_mₑ": {"along a": 1.2, "along b": 1.5, "along c": 44}, "hole_density_of_states_mass_mₑ": 2.9, "effective_density_of_valence_states_at_300_K_per_cm3": 1.2e+20, "valence_top_at": "Γ", "distance_to_the_next_valence_band_eV": 0.0}, "ground_state": {"method": "r²SCAN+rVV10", "program": "dft", "energy_above_hull_meV_per_atom": 9, "magnetic_order": "none"}, "run_times": {"this_property": ["r²SCAN+rVV10 single point with band energies, 5 runs (16 atoms, 20 k-points): from 18 s (bands at 42 k-points) to 28 s (bands at 320 k-points) on 16 vCPUs (Intel Xeon), summing to 2.0 min.", "BoltzTraP2, band interpolation and Boltzmann transport (16 atoms, 12 bands, 430 irreducible k-points): 4 s on 4 vCPUs (AMD EPYC).", "Together these used 32 vCPU-minutes."]}}